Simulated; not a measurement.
{"subject": "Diffusion of Ta along the coincidence interface of Mo(110) with Ti-terminated TiN(111)", "series": ["Solutes and the host's own atoms diffusing along the coincidence interface of Mo(110) with Ti-terminated TiN(111), in which the moving element changes", "Diffusion of Ta along interfaces of Mo (bcc), in which the liner or cap changes"], "method": "Plane-wave PAW r²SCAN, at a cutoff of 510 eV, with no spin–orbit coupling, zero-point energy, tunnelling or entropy. The periodic cell has 175 sites and one defect, 7.7 Å from its images. Its size is fixed, as are the atoms at its second interface, 13.5 Å away through the Mo and 9.6 Å on the other side. The perfect crystal's cell has 128 sites, and meshes that are about as dense. A learned potential proposed the defect's forms and the hops between them, some of several atoms at once, from 4.5 Å into the Mo, where heights are negative, to 1.0 Å beyond the interface. The guest wasn't tried on the sites of the TiN or inside that, where it may lie lower. An optimiser of ours then relaxed on r²SCAN's forces the forms that might be lowest, and the forms and saddles of the lowest routes, aiming at 0.03 eV/Å, on 4 k-points and with a Gaussian smearing of 0.25 eV. Those runs had no spin. Hops in which atoms pass from site to site in a ring round the cell were left out. Each relaxed hop was traced from end to end, in steps that move no atom by more than about 1 Å, so a short one may have no points but its ends and its top. No frequencies were calculated. Each energy is a single point on 24 k-points, with a search for lower electronic states, extrapolated from a smearing of 0.15 eV. There the program solves a few k-points and interpolates to the rest, and the search's trials take a coarser mesh. The other methods are such single points on r²SCAN's deciding structures, on 24 k-points, scaled to their own volume of Mo: PBEsol (480 eV, lengths × 0.9932) and RPBE (480 eV, lengths × 1.008). Lengths, charges and moments are r²SCAN's. A route is a chain of hops that carries Ta on without end, at least partly along the named direction, and its migration barrier is its highest point over that defect's lowest form. A guest and its vacancy or extra atom travel together, within about half the cell's width, so routes on which they part are left out. Each activation energy counts from the lowest state in its own cell, so where the interface binds the mover it can have a higher one than the crystal and still carry more. An activation energy adds the cost of forming that defect from the lowest state of Ta in the same cell, with the host's atoms taken from or given to the perfect crystal.", "known_errors": "In random cases without a gap, a second search, twice as hard and on another potential, changed the easiest direction's value by 0.03 eV on average (2% of the mean value), and by over 0.1 eV in 4 of 32, and the other direction's by 0.02 eV on average (1% of the mean value), and by over 0.1 eV in 3 of 32. In tests, mostly of metals' grain boundaries, a new search in a cell of about twice the area changed the easiest direction's value by 0.15 eV on average (8% of the mean value), and by over 0.1 eV in 7 of 12, and the other direction's by 0.13 eV on average (6% of the mean value), and by over 0.1 eV in 3 of 11. One ordered boundary or interface at 0 K isn't a real one, which is more disordered and has many routes.", "lab_check": "This sort missed its lab check, of activation energies along wires' interfaces. Differences between liners or caps were off by 0.39 eV, or 128% of their measured size. Real liners and caps are often amorphous, and ours are crystals.", "clean_interface": {"method": "r²SCAN", "surface_cells_of_wire_and_partner": [14, 13], "angle_between_their_shortest_lattice_vectors_deg": 0.8, "wire_strain_percent": 0, "partner_principal_strains_percent": [0.2, -2.7], "wire_thickness_A": 13.5, "partner_thickness_A": 9.7, "wire_atoms_in_a_full_layer": 14, "wire_atoms_added_at_the_interface": 0, "wires_outer_layers": [{"atoms": 14, "spacing_from_the_partners_first_layer_A": 2.35}], "pairs_across_the_interface": {"Mo-N": {"shortest_A": 3.59}, "Mo-Ti": {"shortest_A": 2.71, "within_3.77_A": {"pairs_per_nm2": 51.9, "mean_A": 3.07}}}, "work_of_separation_J_m2": 5.09, "work_of_parting_one_layer_within_the_wire_J_m2": 6.05, "found_by": "learned potentials' searches over translations and the number of the wire's atoms, with the lowest forms relaxed in r²SCAN. The orientation and termination were chosen, and the interface was kept sharp."}, "in_the_perfect_crystal": [{"defect": "Ta on a site", "searched": {"PET-MAD": {"starts": 5, "forms": 1}, "r²SCAN": {"forms": 1}}, "forms": [{"form": "A", "Ta": {"neighbours_A": {"Mo": [2.75, 2.75, 2.75, 2.75, 2.75, 2.75, 2.75, 2.75, 3.15, 3.15, 3.15, 3.15, 3.15, 3.16]}, "next_atom_beyond_those_A": 4.46, "Voronoi_volume_A3": 15.9, "from_the_nearest_Mo_site_A": 0.0, "Bader_charge_e": 0.61}, "over_the_lowest_form_eV": {"r²SCAN": 0.0}}], "lowest_form_over_the_lowest_state_of_Ta_here_eV": {"r²SCAN": 0.0, "PBEsol": 0.0, "RPBE": 0.0}}, {"defect": "Ta in place of Mo, with one Mo vacancy", "searched": {"PET-MAD": {"starts": 25, "forms": 6, "paths": 16}, "r²SCAN": {"forms": 5, "paths": 3, "further_tops_looked_at": 1}}, "forms": [{"form": "A", "Ta": {"neighbours_A": {"Mo": [2.75, 2.75, 2.75, 2.75, 2.75, 2.75, 2.76, 2.77, 3.15, 3.15, 3.15, 3.15, 3.16, 3.16]}, "next_atom_beyond_those_A": 4.46, "Voronoi_volume_A3": 16.0, "from_the_nearest_Mo_site_A": 0.0, "Bader_charge_e": 0.61}, "emptiest_Mo_site_before_it_was_emptied": {"neighbours_A": {"Mo": [2.73, 2.73, 2.73, 2.73, 2.73, 2.73, 2.73, 2.73, 3.15, 3.15, 3.15, 3.15, 3.15, 3.15]}, "next_atom_beyond_those_A": 4.46, "Voronoi_volume_A3": 15.6}, "nearest_atom_to_that_site_now_A": 2.7, "Ta_to_that_A": 5.22, "over_the_lowest_form_eV": {"r²SCAN": 0.0}}, {"form": "B", "Ta": {"neighbours_A": {"Mo": [2.75, 2.75, 2.75, 2.75, 2.75, 2.75, 2.76, 2.76, 3.15, 3.15, 3.15, 3.15, 3.16, 3.16]}, "next_atom_beyond_those_A": 4.45, "Voronoi_volume_A3": 15.9, "from_the_nearest_Mo_site_A": 0.01, "Bader_charge_e": 0.62}, "emptiest_Mo_site_before_it_was_emptied": {"neighbours_A": {"Mo": [2.73, 2.73, 2.73, 2.73, 2.73, 2.73, 2.73, 2.73, 3.15, 3.15, 3.15, 3.15, 3.15, 3.15]}, "next_atom_beyond_those_A": 4.46, "Voronoi_volume_A3": 15.6}, "nearest_atom_to_that_site_now_A": 2.7, "Ta_to_that_A": 4.44, "over_the_lowest_form_eV": {"r²SCAN": 0.01}}, {"form": "C", "Ta": {"neighbours_A": {"Mo": [2.75, 2.75, 2.75, 2.75, 2.75, 2.75, 2.76, 2.76, 3.15, 3.15, 3.15, 3.16, 3.16, 3.16]}, "next_atom_beyond_those_A": 4.45, "Voronoi_volume_A3": 16.0, "from_the_nearest_Mo_site_A": 0.01, "Bader_charge_e": 0.62}, "emptiest_Mo_site_before_it_was_emptied": {"neighbours_A": {"Mo": [2.73, 2.73, 2.73, 2.73, 2.73, 2.73, 2.73, 2.73, 3.15, 3.15, 3.15, 3.15, 3.15, 3.15]}, "next_atom_beyond_those_A": 4.46, "Voronoi_volume_A3": 15.6}, "nearest_atom_to_that_site_now_A": 2.68, "Ta_to_that_A": 5.45, "over_the_lowest_form_eV": {"r²SCAN": 0.05}}, {"form": "D", "Ta": {"neighbours_A": {"Mo": [2.73, 2.73, 2.73, 2.76, 2.77, 2.77, 2.82, 3.1, 3.1, 3.1, 3.19, 3.19, 3.19]}, "next_atom_beyond_those_A": 4.37, "Voronoi_volume_A3": 17.7, "from_the_nearest_Mo_site_A": 0.08, "Bader_charge_e": 0.65}, "emptiest_Mo_site_before_it_was_emptied": {"neighbours_A": {"Mo": [2.73, 2.73, 2.73, 2.73, 2.73, 2.73, 2.73, 2.73, 3.15, 3.15, 3.15, 3.15, 3.15, 3.15]}, "next_atom_beyond_those_A": 4.46, "Voronoi_volume_A3": 15.6}, "nearest_atom_to_that_site_now_A": 2.65, "Ta_to_that_A": 2.65, "over_the_lowest_form_eV": {"r²SCAN": 0.06}}], "lowest_form_over_the_lowest_state_of_Ta_here_eV": {"r²SCAN": 3.06, "PBEsol": 2.98, "RPBE": 2.76}, "main_hops": [{"hop": 1, "between_forms": ["D", "D"], "atoms_that_move_A": [["Ta", 2.56]], "Ta_at_the_top": {"neighbours_A": {"Mo": [2.7, 2.7, 2.7, 2.7, 2.7, 2.7]}, "next_atom_beyond_those_A": 3.39, "Voronoi_volume_A3": 19.8, "Bader_charge_e": 0.66}, "top_over_its_two_ends_eV": {"r²SCAN": [1.34, 1.34]}, "top_over_the_lowest_form_eV": {"r²SCAN": 1.4}}, {"hop": 2, "between_forms": ["B", "D"], "atoms_that_move_A": [["Mo", 2.68]], "Mo_at_the_top": {"neighbours_A": {"Mo": [2.65, 2.66, 2.66, 2.7, 2.71, 2.71]}, "next_atom_beyond_those_A": 3.19, "Voronoi_volume_A3": 19.3, "Bader_charge_e": 0.11}, "top_over_its_two_ends_eV": {"r²SCAN": [1.41, 1.37]}, "top_over_the_lowest_form_eV": {"r²SCAN": 1.42}}], "lowest_route_in_any_direction": {"hops_in_a_repeat": 7, "repeat_A": 2.74, "highest_hop": 2, "migration_barrier_eV": {"r²SCAN": 1.42, "PBEsol": 1.32, "RPBE": 1.26}}}, {"defect": "Ta as an interstitial, or on a site beside an interstitial Mo atom", "not_calculated": "The learned potential put this defect's forms, and any routes that it found, over 1 eV above another's."}], "at_the_interface": [{"defect": "Ta on a site", "searched": {"PET-MAD": {"starts": 44, "forms": 28}, "r²SCAN": {"forms": 16}}, "forms": [{"form": "A", "Ta": {"height_A": -3.38, "neighbours_A": {"Mo": [2.69, 2.75, 2.75, 2.75, 2.75, 2.75, 2.77, 2.77, 3.13, 3.14, 3.15, 3.15, 3.16, 3.16]}, "next_atom_beyond_those_A": 4.39, "Voronoi_volume_A3": 15.9, "from_the_nearest_Mo_site_A": 0.01, "Bader_charge_e": 0.63}, "over_the_lowest_form_eV": {"r²SCAN": 0.0}}], "lowest_form_over_the_lowest_state_of_Ta_here_eV": {"r²SCAN": 0.0, "PBEsol": 0.0, "RPBE": 0.0}}, {"defect": "Ta in place of Mo, with one Mo vacancy", "searched": {"PET-MAD": {"starts": 312, "forms": 311, "paths": 929}, "r²SCAN": {"forms": 40, "paths": 21, "further_tops_looked_at": 40}}, "forms": [{"form": "A", "Ta": {"height_A": -3.35, "neighbours_A": {"Mo": [2.7, 2.73, 2.75, 2.75, 2.76, 2.76, 2.77, 2.77, 3.14, 3.15, 3.15, 3.16, 3.16, 3.17]}, "next_atom_beyond_those_A": 4.37, "Voronoi_volume_A3": 15.9, "from_the_nearest_Mo_site_A": 0.04, "Bader_charge_e": 0.62}, "emptiest_Mo_site_before_it_was_emptied": {"height_A": -1.2, "neighbours_A": {"Mo": [2.66, 2.69, 2.71, 2.71, 2.73, 2.75, 3.13, 3.14, 3.15, 3.22], "Ti": [2.72, 3.0, 3.15]}, "next_atom_beyond_those_A": 3.6, "Voronoi_volume_A3": 16.1}, "nearest_atom_to_that_site_now_A": 2.61, "Ta_to_that_A": 5.1, "over_the_lowest_form_eV": {"r²SCAN": 0.0}}, {"form": "B", "Ta": {"height_A": -3.33, "neighbours_A": {"Mo": [2.71, 2.72, 2.74, 2.75, 2.76, 2.78, 2.81, 3.05, 3.07, 3.14, 3.17, 3.18, 3.21]}, "next_atom_beyond_those_A": 4.32, "Voronoi_volume_A3": 17.5, "from_the_nearest_Mo_site_A": 0.1, "Bader_charge_e": 0.63}, "emptiest_Mo_site_before_it_was_emptied": {"height_A": -1.21, "neighbours_A": {"Mo": [2.68, 2.68, 2.69, 2.71, 2.74, 2.75, 3.12, 3.14, 3.19, 3.22], "Ti": [2.73, 3.05, 3.12]}, "next_atom_beyond_those_A": 3.61, "Voronoi_volume_A3": 16.2}, "nearest_atom_to_that_site_now_A": 2.62, "Ta_to_that_A": 2.65, "over_the_lowest_form_eV": {"r²SCAN": 0.03}}, {"form": "C", "Ta": {"height_A": -3.41, "neighbours_A": {"Mo": [2.72, 2.74, 2.74, 2.75, 2.75, 2.75, 2.76, 2.79, 3.13, 3.13, 3.15, 3.16, 3.16, 3.17]}, "next_atom_beyond_those_A": 4.42, "Voronoi_volume_A3": 15.9, "from_the_nearest_Mo_site_A": 0.05, "Bader_charge_e": 0.59}, "emptiest_Mo_site_before_it_was_emptied": {"height_A": -1.2, "neighbours_A": {"Mo": [2.66, 2.69, 2.71, 2.71, 2.73, 2.75, 3.13, 3.14, 3.15, 3.22], "Ti": [2.72, 3.0, 3.15]}, "next_atom_beyond_those_A": 3.6, "Voronoi_volume_A3": 16.1}, "nearest_atom_to_that_site_now_A": 2.6, "Ta_to_that_A": 5.13, "over_the_lowest_form_eV": {"r²SCAN": 0.04}}, {"form": "D", "Ta": {"height_A": -3.39, "neighbours_A": {"Mo": [2.7, 2.73, 2.74, 2.74, 2.77, 2.78, 2.84, 3.09, 3.12, 3.13, 3.17, 3.19, 3.2]}, "next_atom_beyond_those_A": 4.32, "Voronoi_volume_A3": 17.7, "from_the_nearest_Mo_site_A": 0.1, "Bader_charge_e": 0.63}, "emptiest_Mo_site_before_it_was_emptied": {"height_A": -3.43, "neighbours_A": {"Mo": [2.71, 2.71, 2.72, 2.72, 2.72, 2.73, 2.74, 2.77, 3.13, 3.13, 3.13, 3.14, 3.16, 3.16]}, "next_atom_beyond_those_A": 4.44, "Voronoi_volume_A3": 15.6}, "nearest_atom_to_that_site_now_A": 2.63, "Ta_to_that_A": 2.63, "over_the_lowest_form_eV": {"r²SCAN": 0.31}}, {"form": "E", "Ta": {"height_A": -3.41, "neighbours_A": {"Mo": [2.72, 2.72, 2.74, 2.75, 2.77, 2.77, 2.84, 3.08, 3.09, 3.13, 3.16, 3.19, 3.2]}, "next_atom_beyond_those_A": 4.33, "Voronoi_volume_A3": 17.7, "from_the_nearest_Mo_site_A": 0.1, "Bader_charge_e": 0.63}, "emptiest_Mo_site_before_it_was_emptied": {"height_A": -3.4, "neighbours_A": {"Mo": [2.71, 2.71, 2.72, 2.72, 2.73, 2.73, 2.74, 2.76, 3.14, 3.14, 3.15, 3.15, 3.16, 3.16]}, "next_atom_beyond_those_A": 4.41, "Voronoi_volume_A3": 15.6}, "nearest_atom_to_that_site_now_A": 2.63, "Ta_to_that_A": 2.63, "over_the_lowest_form_eV": {"r²SCAN": 0.34}}], "lowest_form_over_the_lowest_state_of_Ta_here_eV": {"r²SCAN": 2.86, "PBEsol": 2.82, "RPBE": 2.58}, "main_hops": [{"hop": 1, "between_forms": ["one that isn't listed", "one that isn't listed"], "atoms_that_move_A": [["Ta", 2.54]], "Ta_at_the_top": {"height_A": -3.37, "neighbours_A": {"Mo": [2.66, 2.67, 2.68, 2.71, 2.71, 2.72]}, "next_atom_beyond_those_A": 3.32, "Voronoi_volume_A3": 19.7, "Bader_charge_e": 0.63}, "top_over_the_lowest_form_eV": {"r²SCAN": 1.56}}, {"hop": 2, "between_forms": ["one that isn't listed", "one that isn't listed"], "atoms_that_move_A": [["Ta", 2.56]], "Ta_at_the_top": {"height_A": -3.35, "neighbours_A": {"Mo": [2.65, 2.68, 2.7, 2.71, 2.71, 2.72]}, "next_atom_beyond_those_A": 3.33, "Voronoi_volume_A3": 19.7, "Bader_charge_e": 0.62}, "top_over_the_lowest_form_eV": {"r²SCAN": 1.57}}, {"hop": 3, "between_forms": ["one that isn't listed", "E"], "atoms_that_move_A": [["Mo", 2.68]], "Mo_at_the_top": {"height_A": -2.66, "neighbours_A": {"Mo": [2.63, 2.66, 2.68, 2.71, 2.73, 2.79, 3.11, 3.14], "Ta": [3.08]}, "next_atom_beyond_those_A": 3.56, "Voronoi_volume_A3": 19.1, "Bader_charge_e": 0.06}, "top_over_the_lowest_form_eV": {"r²SCAN": 1.62}}, {"hop": 4, "between_forms": ["E", "D"], "atoms_that_move_A": [["Ta", 2.54]], "Ta_at_the_top": {"height_A": -3.37, "neighbours_A": {"Mo": [2.66, 2.69, 2.69, 2.7, 2.71, 2.72]}, "next_atom_beyond_those_A": 3.34, "Voronoi_volume_A3": 19.6, "Bader_charge_e": 0.64}, "top_over_its_two_ends_eV": {"r²SCAN": [1.3, 1.33]}, "top_over_the_lowest_form_eV": {"r²SCAN": 1.64}}], "lowest_route_along_[-111]": {"hops_in_a_repeat": 21, "repeat_A": {"[-111]": 7.28, "[1-12]": 2.57}, "highest_hop": 4, "migration_barrier_eV": {"r²SCAN": 1.64, "PBEsol": 1.53, "RPBE": 1.48}}, "lowest_route_along_[1-12]": {"hops_in_a_repeat": 21, "repeat_A": {"[-111]": 7.28, "[1-12]": 2.57}, "highest_hop": 4, "migration_barrier_eV": {"r²SCAN": 1.64, "PBEsol": 1.53, "RPBE": 1.48}}}, {"defect": "Ta as an interstitial, or on a site beside an interstitial Mo atom", "not_calculated": "The learned potential put this defect's forms, and any routes that it found, over 1 eV above another's."}], "result": {"in the perfect crystal": {"carried_in_r²SCAN_by": "Ta in place of Mo, with one Mo vacancy", "activation_energy_eV": {"r²SCAN": 4.49, "PBEsol": 4.3, "RPBE": 4.02}}, "along [-111]": {"carried_in_r²SCAN_by": "Ta in place of Mo, with one Mo vacancy", "activation_energy_eV": {"r²SCAN": 4.49, "PBEsol": 4.34, "RPBE": 4.06}}, "along [1-12]": {"carried_in_r²SCAN_by": "Ta in place of Mo, with one Mo vacancy", "activation_energy_eV": {"r²SCAN": 4.49, "PBEsol": 4.34, "RPBE": 4.06}}, "segregation_energy_eV_negative_if_bound": {"r²SCAN": 0.08, "PBEsol": 0.07, "RPBE": 0.09}, "easiest_top_over_the_lowest_state_in_the_perfect_crystal_eV": {"r²SCAN": 4.58, "PBEsol": 4.42, "RPBE": 4.15}, "easiest_direction_less_the_perfect_crystal_eV": {"r²SCAN": 0.01, "PBEsol": 0.05, "RPBE": 0.03}, "agreement": "In r²SCAN, PBEsol and RPBE the difference is within 0.05 eV of zero.", "with_the_segregation_energy_counted": {"about": "That difference plus the segregation energy is the change in the activation energy of the flux of Ta, while it's dilute and in equilibrium with the perfect crystal. A strongly bound one soon fills its sites, and then gains less.", "easiest_direction_less_the_perfect_crystal_eV": {"r²SCAN": 0.09, "PBEsol": 0.12, "RPBE": 0.12}, "agreement": "The methods agree on the sign. In r²SCAN, PBEsol and RPBE that flux has a higher activation energy along the interface. They span 0.03 eV, or 25% of the largest."}, "log10_rates": {"about": "The common logarithm of (kT/h) exp(−E/kT), per second, with that activation energy as E. The prefactor is assumed, and entropies and correlation are left out, so it may be off by a few powers of ten.", "at_100_C": {"easiest direction": {"r²SCAN": -47.8, "PBEsol": -45.7, "RPBE": -41.9, "spread": 5.9}, "perfect crystal": {"r²SCAN": -47.8, "PBEsol": -45.2, "RPBE": -41.4, "spread": 6.4}}, "at_400_C": {"easiest direction": {"r²SCAN": -20.5, "PBEsol": -19.3, "RPBE": -17.2, "spread": 3.3}, "perfect crystal": {"r²SCAN": -20.5, "PBEsol": -19.0, "RPBE": -17.0, "spread": 3.5}}}}, "structures": {"of": "Ta in place of Mo, with one Mo vacancy, at the interface, relaxed in r²SCAN", "cell_A": [[7.2762, 2.5725, 0.0], [-1.819, 12.8626, 0.0], [1.4082, 1.3979, 23.1221]], "interface_at_z_A": 11.56, "symbols": "N N N N N N N N N N N N N Ti Ti Ti Ti Ti Ti Ti Ti Ti Ti Ti Ti Ti Mo Mo Mo Mo Mo Mo Mo Mo Mo Mo Mo Mo Mo Mo Ti Ti Ti Ti Ti Ti Ti Ti Ti Ti Ti Ti Ti N N N N N N N N N N N N N Ti Ti Ti Ti Ti Ti Ti Ti Ti Ti Ti Ti Ti N N N N N N N N N N N N N Ti Ti Ti Ti Ti Ti Ti Ti Ti Ti Ti Ti Ti Mo Mo Mo Mo Mo Mo Mo Mo Mo Mo Mo Mo Mo Mo Mo Mo Mo Mo Mo Mo Mo Mo Mo Mo Mo Mo Mo Mo Mo Mo Mo Mo Mo Mo Mo Mo Mo Mo Mo Mo Mo Mo Mo Mo Mo Mo Mo Mo Mo Mo Mo Mo Mo Mo Mo Mo Mo Mo Mo Mo Mo Mo Mo Mo Mo Mo Mo Mo Ta", "lowest_form_A": [[0.02, 13.75, 18.85], [1.5, 11.16, 18.86], [6.19, 3.46, 18.85], [5.85, 13.73, 18.86], [7.36, 11.15, 18.87], [1.68, 6.02, 18.86], [2.94, 13.74, 18.85], [4.42, 11.15, 18.86], [5.99, 8.58, 18.86], [7.6, 6.03, 18.85], [3.03, 8.58, 18.87], [4.64, 6.02, 18.85], [3.26, 3.46, 18.85], [1.85, 2.61, 20.04], [1.47, 12.88, 20.05], [6.18, 5.19, 20.03], [5.85, 15.46, 20.05], [-0.0, 10.3, 20.05], [1.55, 7.74, 20.03], [4.77, 2.6, 20.05], [4.37, 12.88, 20.05], [5.86, 10.31, 20.04], [7.5, 7.76, 20.02], [2.92, 10.3, 20.05], [4.52, 7.74, 20.02], [3.21, 5.19, 20.02], [-0.44, 14.19, 22.39], [3.23, 3.9, 22.43], [2.43, 6.52, 22.39], [1.53, 9.12, 22.4], [0.56, 11.66, 22.37], [5.93, 3.9, 22.41], [5.13, 6.5, 22.4], [4.26, 9.12, 22.4], [3.32, 11.68, 22.38], [2.31, 14.2, 22.38], [7.82, 6.48, 22.42], [6.98, 9.1, 22.39], [6.07, 11.69, 22.39], [5.07, 14.22, 22.37], [4.38, 12.88, 12.73], [6.03, 10.31, 12.76], [1.47, 12.9, 12.76], [3.04, 10.3, 12.75], [4.68, 7.75, 12.74], [6.18, 5.18, 12.73], [0.06, 10.3, 12.67], [1.72, 7.75, 12.75], [3.27, 5.18, 12.73], [4.71, 2.6, 12.74], [0.35, 5.17, 12.73], [1.8, 2.59, 12.72], [5.77, 15.47, 12.73], [2.97, 12.03, 13.94], [4.55, 9.47, 13.92], [0.02, 12.03, 13.86], [1.58, 9.47, 13.91], [3.18, 6.91, 13.91], [4.7, 4.32, 13.93], [5.92, 12.04, 13.91], [0.24, 6.9, 13.91], [1.78, 4.32, 13.92], [3.27, 1.74, 13.94], [6.12, 6.9, 13.92], [7.62, 4.32, 13.93], [4.37, 14.6, 13.93], [2.93, 13.74, 15.14], [4.47, 11.18, 15.13], [-0.01, 13.74, 15.12], [1.51, 11.17, 15.11], [3.1, 8.62, 15.13], [4.64, 6.04, 15.13], [5.87, 13.75, 15.1], [0.15, 8.61, 15.13], [1.7, 6.05, 15.13], [3.23, 3.46, 15.13], [6.04, 8.62, 15.13], [7.58, 6.04, 15.13], [6.16, 3.46, 15.13], [1.48, 12.88, 16.39], [3.02, 10.32, 16.39], [5.83, 15.46, 16.39], [0.07, 10.32, 16.39], [1.64, 7.74, 16.39], [3.2, 5.17, 16.38], [4.42, 12.89, 16.39], [5.96, 10.32, 16.39], [7.53, 7.74, 16.38], [1.79, 2.6, 16.39], [4.58, 7.74, 16.38], [6.14, 5.17, 16.38], [4.72, 2.6, 16.39], [1.47, 14.6, 17.66], [2.98, 12.01, 17.65], [7.64, 4.32, 17.65], [0.05, 12.02, 17.65], [1.57, 9.44, 17.64], [3.12, 6.88, 17.64], [4.4, 14.6, 17.65], [5.91, 12.02, 17.64], [7.45, 9.44, 17.64], [1.75, 4.31, 17.65], [4.51, 9.44, 17.64], [6.08, 6.88, 17.64], [4.69, 4.31, 17.65], [4.59, 14.1, 1.48], [0.95, 1.24, 1.5], [0.05, 3.82, 1.53], [6.44, 8.96, 1.5], [5.51, 11.54, 1.47], [1.86, 14.1, 1.49], [2.76, 3.81, 1.52], [1.88, 6.39, 1.51], [0.97, 8.97, 1.48], [0.04, 11.54, 1.47], [5.49, 3.81, 1.51], [4.61, 6.39, 1.52], [3.7, 8.96, 1.48], [2.77, 11.54, 1.47], [3.68, 12.82, 3.71], [5.5, 15.39, 3.72], [6.41, 5.1, 3.74], [5.5, 7.67, 3.73], [4.59, 10.24, 3.71], [0.95, 12.82, 3.72], [1.86, 2.52, 3.73], [0.95, 5.1, 3.73], [0.04, 7.67, 3.72], [-0.86, 10.25, 3.71], [4.59, 2.52, 3.72], [3.68, 5.1, 3.73], [2.77, 7.67, 3.72], [1.86, 10.24, 3.7], [2.76, 11.52, 5.94], [4.59, 14.09, 5.96], [5.51, 3.81, 5.96], [4.58, 6.38, 5.96], [3.67, 8.96, 5.95], [0.04, 11.52, 5.95], [0.95, 1.23, 5.96], [0.04, 3.81, 5.97], [6.4, 8.96, 5.96], [5.5, 11.53, 5.94], [1.85, 14.08, 5.96], [2.76, 3.8, 5.98], [1.85, 6.38, 5.96], [0.95, 8.96, 5.94], [1.82, 10.25, 8.16], [3.7, 12.78, 8.18], [3.65, 5.11, 8.2], [2.74, 7.67, 8.17], [-0.86, 10.23, 8.18], [5.56, 15.36, 8.22], [6.4, 5.09, 8.21], [5.47, 7.66, 8.19], [4.56, 10.23, 8.14], [1.84, 2.51, 8.21], [0.92, 5.09, 8.2], [0.0, 7.67, 8.16], [0.86, 8.93, 10.39], [2.74, 11.57, 10.36], [1.93, 14.09, 10.43], [2.75, 3.8, 10.42], [1.76, 6.35, 10.39], [5.44, 11.52, 10.38], [4.72, 14.14, 10.39], [5.52, 3.81, 10.44], [4.51, 6.35, 10.4], [3.58, 8.94, 10.39], [0.96, 12.8, 8.19], [1.01, 1.22, 10.4], [7.27, 6.35, 10.41], [6.31, 8.92, 10.39], [4.6, 2.51, 8.21]], "top_of_the_easiest_route_A": [[0.02, 13.75, 18.85], [1.5, 11.16, 18.86], [6.19, 3.46, 18.85], [5.85, 13.73, 18.86], [7.36, 11.15, 18.87], [1.68, 6.02, 18.86], [2.94, 13.74, 18.85], [4.42, 11.15, 18.86], [5.99, 8.58, 18.86], [7.6, 6.03, 18.85], [3.03, 8.58, 18.87], [4.64, 6.02, 18.85], [3.26, 3.46, 18.85], [1.85, 2.61, 20.04], [1.47, 12.88, 20.05], [6.18, 5.19, 20.03], [5.85, 15.46, 20.05], [-0.0, 10.3, 20.05], [1.55, 7.74, 20.03], [4.77, 2.6, 20.05], [4.37, 12.88, 20.05], [5.86, 10.31, 20.04], [7.5, 7.76, 20.02], [2.92, 10.3, 20.05], [4.52, 7.74, 20.02], [3.21, 5.19, 20.02], [-0.44, 14.19, 22.39], [3.23, 3.9, 22.43], [2.43, 6.52, 22.39], [1.53, 9.12, 22.4], [0.56, 11.66, 22.37], [5.93, 3.9, 22.41], [5.13, 6.5, 22.4], [4.26, 9.12, 22.4], [3.32, 11.68, 22.38], [2.31, 14.2, 22.38], [7.82, 6.48, 22.42], [6.98, 9.1, 22.39], [6.07, 11.69, 22.39], [5.07, 14.22, 22.37], [4.36, 12.87, 12.74], [6.0, 10.31, 12.77], [1.42, 12.87, 12.72], [3.01, 10.31, 12.75], [4.67, 7.76, 12.74], [6.18, 5.18, 12.72], [0.04, 10.29, 12.76], [1.71, 7.73, 12.76], [3.27, 5.18, 12.71], [4.7, 2.59, 12.72], [0.34, 5.18, 12.73], [1.81, 2.6, 12.72], [5.79, 15.45, 12.72], [2.94, 12.02, 13.93], [4.53, 9.47, 13.93], [0.01, 12.02, 13.92], [1.57, 9.46, 13.93], [3.18, 6.9, 13.91], [4.69, 4.32, 13.91], [5.89, 12.03, 13.94], [0.22, 6.9, 13.92], [1.77, 4.33, 13.91], [3.26, 1.74, 13.92], [6.12, 6.9, 13.91], [7.61, 4.32, 13.92], [4.36, 14.6, 13.92], [2.91, 13.74, 15.12], [4.46, 11.18, 15.14], [-0.02, 13.74, 15.12], [1.51, 11.17, 15.13], [3.08, 8.61, 15.14], [4.64, 6.04, 15.12], [5.85, 13.74, 15.12], [0.14, 8.6, 15.14], [1.7, 6.04, 15.13], [3.22, 3.46, 15.12], [6.03, 8.61, 15.14], [7.57, 6.04, 15.13], [6.15, 3.46, 15.12], [1.48, 12.88, 16.39], [3.01, 10.31, 16.4], [5.83, 15.46, 16.39], [0.07, 10.31, 16.4], [1.63, 7.74, 16.39], [3.2, 5.17, 16.38], [4.41, 12.88, 16.4], [5.95, 10.31, 16.4], [7.53, 7.74, 16.38], [1.79, 2.6, 16.38], [4.58, 7.74, 16.39], [6.14, 5.17, 16.38], [4.72, 2.6, 16.38], [1.47, 14.6, 17.65], [2.97, 12.02, 17.65], [7.63, 4.32, 17.65], [0.05, 12.02, 17.65], [1.56, 9.44, 17.65], [3.12, 6.87, 17.64], [4.4, 14.6, 17.65], [5.9, 12.01, 17.65], [7.45, 9.44, 17.64], [1.75, 4.31, 17.64], [4.5, 9.44, 17.65], [6.07, 6.88, 17.64], [4.69, 4.31, 17.65], [4.59, 14.12, 1.47], [0.96, 1.25, 1.5], [0.06, 3.82, 1.53], [6.45, 8.96, 1.49], [5.52, 11.55, 1.47], [1.87, 14.11, 1.49], [2.78, 3.82, 1.53], [1.9, 6.39, 1.51], [0.98, 8.98, 1.47], [0.05, 11.55, 1.47], [5.5, 3.82, 1.51], [4.62, 6.39, 1.52], [3.72, 8.97, 1.48], [2.79, 11.55, 1.47], [3.69, 12.83, 3.72], [5.52, 15.4, 3.73], [6.43, 5.12, 3.74], [5.53, 7.68, 3.72], [4.62, 10.26, 3.69], [0.97, 12.83, 3.72], [1.88, 2.54, 3.74], [0.98, 5.12, 3.74], [0.06, 7.68, 3.7], [-0.86, 10.27, 3.69], [4.61, 2.54, 3.74], [3.7, 5.11, 3.74], [2.79, 7.68, 3.7], [1.88, 10.27, 3.68], [2.79, 11.51, 5.96], [4.62, 14.12, 5.96], [5.52, 3.83, 5.97], [4.59, 6.42, 5.98], [3.73, 8.98, 5.87], [0.09, 11.53, 5.97], [0.98, 1.25, 5.96], [0.06, 3.83, 5.98], [6.44, 8.96, 5.92], [5.52, 11.56, 5.91], [1.9, 14.11, 5.97], [2.78, 3.84, 5.98], [1.88, 6.44, 5.99], [0.94, 8.96, 5.86], [3.72, 12.8, 8.16], [4.63, 2.56, 8.19], [3.69, 5.1, 8.19], [-0.78, 10.25, 8.15], [5.54, 15.39, 8.18], [6.43, 5.12, 8.2], [5.44, 7.7, 8.18], [4.68, 10.27, 8.13], [1.0, 12.84, 8.17], [1.88, 2.53, 8.2], [0.96, 5.15, 8.18], [-0.02, 7.67, 8.14], [0.88, 9.0, 10.47], [2.83, 11.53, 10.31], [1.97, 14.13, 10.39], [2.77, 3.83, 10.39], [1.82, 6.4, 10.34], [5.47, 11.56, 10.4], [4.7, 14.15, 10.37], [5.54, 3.84, 10.4], [4.52, 6.38, 10.36], [3.68, 8.91, 10.47], [0.16, 11.56, 10.33], [1.03, 1.27, 10.4], [7.3, 6.38, 10.39], [6.4, 8.93, 10.41], [2.32, 8.99, 8.19]]}, "run_times": ["search for forms and paths on the learned potential PET-MAD, 23 runs (127 to 175 atoms): 2 to 3,267 s each on 8 vCPUs (AMD EPYC, Intel Xeon).", "search for forms and paths on the learned potential PET-MAD, 2 runs (174 to 176 atoms): 3,288 to 7,451 s each on 16 vCPUs (AMD EPYC, Intel Xeon).", "force constants on the learned potential PET-MAD, from which DFT's optimiser starts, 22 runs (174 to 175 atoms): 54 to 264 s each on 8 vCPUs (AMD EPYC, Intel Xeon).", "r²SCAN relaxations of forms, paths and saddles in the DFT code, 26 runs (174 to 175 atoms): 16 to 304 s each on one H100.", "r²SCAN single point, with a search for lower electronic states, in the DFT code, 17 runs (127 to 175 atoms): 36 to 71 s each on one H100.", "PBEsol stresses of the perfect crystal, for its lattice, in the DFT code (1 atoms): 5 s on 16 vCPUs (AMD EPYC).", "PBEsol single point, with a search for lower electronic states, in the DFT code, 10 runs (127 to 175 atoms): 28 to 40 s each on one H100.", "RPBE stresses of the perfect crystal, for its lattice, in the DFT code (1 atoms): 4 s on 16 vCPUs (AMD EPYC).", "RPBE single point, with a search for lower electronic states, in the DFT code, 10 runs (127 to 175 atoms): 19 to 30 s each on one H100.", "r²SCAN single point, with a search for lower electronic states, in the DFT code (175 atoms): 56 s on one H200.", "PBEsol single point, with a search for lower electronic states, in the DFT code (175 atoms): 27 s on one H200.", "RPBE single point, with a search for lower electronic states, in the DFT code (175 atoms): 27 s on one H200.", "r²SCAN relaxations of forms, paths and saddles in the DFT code, 8 runs (127 to 128 atoms): 245 to 2,173 s each on 8 vCPUs (AMD EPYC, AMD EPYC 9755, Intel Xeon 6975P-C).", "r²SCAN relaxations of forms, paths and saddles in the DFT code, in which at least one calculation stopped for want of memory: 2,122 s on 8 vCPUs (Intel Xeon Platinum 8488C).", "r²SCAN relaxations of forms, paths and saddles in the DFT code (127 atoms): 621 s on 16 vCPUs (Intel Xeon 6975P-C).", "r²SCAN single point, with a search for lower electronic states, in the DFT code (128 atoms): 387 s on 16 vCPUs (AMD EPYC).", "PBEsol single point, with a search for lower electronic states, in the DFT code (128 atoms): 217 s on 16 vCPUs (AMD EPYC).", "RPBE single point, with a search for lower electronic states, in the DFT code (128 atoms): 160 s on 16 vCPUs (AMD EPYC)."]}